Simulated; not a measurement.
{"formula": "La2InGe", "space_group": "Amm2", "property": "magnetic ground state among collinear orders", "method": {"name": "r²SCAN", "program": "dft", "known_error": "On metals with no moment on V to Ni or in an f shell in our tests, it told rightly whether a magnet has a net moment or is an antiferromagnet in 4 of 7, gave moments to 7 of 18 that have no magnetic order, and made weak magnets' moments several times too large. Its competing phases and elements may have used any of our builds. Put on one zero, their energies agreed within 0.13 meV per atom in nine of ten, but about one magnetic run in fifty ended in another state."}, "notes": ["The moments are spins alone, and a site's is that within a sphere whose radius is about 0.4 of its atom's shortest bond.", "A label such as La1 counts that element's sites, in the structure's order.", "The polarisation is averaged over about 0.1 eV.", "r²SCAN can give a metal moments that are too large, or that the real one lacks, and can choose the wrong order."], "caution": "Some of these results are doubtful; see the notes after them.", "structure": {"cell": {"a": 4.343, "b": 4.689, "c": 11.789}, "sites": [["La", "2a", 0, 0, 0], ["La", "2b", 0.5, 0, 0.2834], ["In", "2a", 0, 0, 0.7109], ["Ge", "2b", 0.5, 0, 0.5603]], "relaxed_in": "r²SCAN", "starting_structure": "a guess, made by putting other elements into another crystal's structure, and relaxing or resizing it with learned potentials"}, "values": {"magnetic_order": "ferromagnetic", "kind_of_order_is_decided_in_this_method": false, "net_moment_μB_per_formula_unit": 1.01, "magnetisation_T": 0.098, "site_moments_μB": {"La1": 0.17, "La2": 0.18}, "spin_polarisation_at_fermi_level_percent": 22, "list_of_orders": [{"order": "parallel spins", "energy_meV_per_magnetic_atom": 0}, {"order": "spins opposed in all of the La1–La2 pairs at 3.98 Å (0.2 μB on only half of the La)", "energy_meV_per_magnetic_atom": 3.3}, {"order": "parallel spins (no moment on La)", "energy_meV_per_magnetic_atom": 12.2}, {"order": "spins opposed in half of the La1–La2 pairs at 3.98 Å (0.2 μB on only half of the La)", "energy_meV_per_magnetic_atom": 14.1}]}, "ground_state": {"method": "r²SCAN", "program": "dft", "energy_above_hull_meV_per_atom": 48}, "notes_on_the_results": {"notes": ["By their coarse meshes of k-points, the list's energies can be several meV off.", "The magnetic order is undecided, since the lowest states are too close to rank with confidence. One of them has opposed spins and no net moment, and the values are for another.", "This is the lowest state found from 11 collinear starts. The list's distances and energies, per La, are from rougher runs with fewer k-points, on the structure relaxed from parallel spins. With the two compared states relaxed and with the full k-points, the best other state lies 1.7 meV per La higher. The list leaves out the state without moments, which lies at +36."]}}